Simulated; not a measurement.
{"formula": "TlCmS2", "space_group": "R-3m", "property": "altermagnetism and spin splitting", "method": {"name": "r²SCAN+rVV10", "program": "dft", "known_error": "Its classing of a given order agreed with a second analysis for all 137 antiferromagnets in our tests, so it is as sure as the calculated order and structure."}, "notes": ["These values belong to the calculated collinear order, which may well not be the real one, and another order would have others.", "The values leave out spin–orbit coupling.", "The remaining notes are on the crystal's structure and ground state.", "Nearly all the compounds of Cm from which the hull is built are copies of like elements' compounds, so a missing competing phase is likelier than usual.", "A non-collinear magnetic order, of which none was calculated, may be lower.", "The gap in r²SCAN+rVV10 is typically 20 to 30% too narrow, by our tests.", "With spin–orbit coupling a gap in r²SCAN+rVV10 is usually too narrow, so it needn't be nearer the real one than the gap without.", "r²SCAN+rVV10 can choose the wrong magnetic order, or give one to a crystal that really has none."], "caution": "The crystal's structure or ground state is in some doubt; see the notes after the results.", "values": {"is_altermagnet": false, "largest_spin_moment_within_a_sphere_μB": 6.68}, "structure": {"cell": {"a": 4.078, "c": 22.317}, "sites": [["Tl", "3a", 0, 0, 0], ["Cm", "3b", 0, 0, 0.5], ["S", "6c", 0, 0, 0.2345]], "relaxed_in": "r²SCAN+rVV10", "starting_structure": "a guess, made by putting other elements into another crystal's structure, with its cell estimated from like compounds, by learned potentials and a fit to DFT's volumes"}, "ground_state": {"method": "r²SCAN+rVV10", "program": "dft", "energy_above_hull_meV_per_atom": 0, "magnetic_order": "antiferromagnetic"}, "notes_on_the_results": {"notes": ["In the calculated order, spins are opposed in 2/3 of the Cm–Cm pairs at 4.08 Å. The real crystal's pattern can be another.", "It isn't an altermagnet, since a translation takes one spin's atoms to the other's, which makes the two spins' bands the same at every k-point. None of the orders that were searched is one.", "The remaining notes are on the crystal's structure and ground state.", "In rougher runs, whose k-points may differ, another magnetic order lies only 0.8 meV per Cm above the one that is given, and has a gap in r²SCAN+rVV10 that is about 0.4 eV wider."]}}